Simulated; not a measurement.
{"series": "Re clusters on Cu(111)", "what_changes": "the number of atoms", "about": "These values are gathered from the members' own records, and the series may have further members that aren't given here. A pair of members is compared in the methods that have both. The methods disagree on it if two put it in opposite orders, each by more than any stated margin, and it's otherwise too close to tell if one is within that margin. Signs are counted likewise. A percentage is null where the mean size is within the margin. Agreement between methods doesn't show that they're right.", "quantities": [{"quantity": "binding of the last atom, against a lone adatom, in eV", "methods_and_checks": ["Slab DFT in our DFT code, on the lowest flat and heaped clusters that a search with learned potentials and DFT found. Each semilocal method relaxed those, and any hybrid's or VASP's values are single points. A positive binding is a gain. One that breaks or much stretches a bond of the slab counts as reacted, and is used only where no other was found, or where most clusters react. A cluster is heaped if an atom sits on top of others, or stands over 1.2 Å above one and clearly further from the slab, so an upright one counts. Any other is called flat, and can be tilted, puckered or even three-dimensional. Either may be a saddle. This method missed our own marks against measurements. In r²SCAN+rVV10, dimers' binding on metals had a median error of 47% (0.09 eV; always guessing the measured median gives 34%), too strong in 6 of 14, with the right sign in 10 of 11 changes over 0.1 eV. Lone atoms' binding, nearly all on metals, had a median error of 26% (0.53 eV; always guessing the measured median gives 15%), too strong in 21 of 26, with the right sign in 48 of 62 changes over 0.1 eV. Whether the flat cluster of six is the lower gave the observed wetting in 50 of 59 pairs, and wrongly said 'wets' in 9 and 'does not wet' in 0, while guessing that metals alone are wetted gets 50. No nitride, silica or passivated face was among these. The search can miss a form's lowest cluster, and the slab, its mesh or a sheet's cell can be too small. A search of twice the effort from another seed, on 25 random pairs whose surface mostly stays intact, ended over 0.1 eV lower for 8 of 129 structures and as much higher for 1 (by at most 1.2 eV, or 11% of that one's binding against free atoms). It found 6 forms that the first hadn't, and missed 3. With a denser mesh (and a metal one layer thicker) or a wider sheet, the binding per atom of 12 clusters of four against free atoms moved by at most 0.09 eV (2%). Heaped less flat moved by at most 0.11 eV (10% of its mean size), but for one case whose new search missed the lowest heap, by 2.0 eV."], "members": [{"member": "2 atoms", "r²SCAN+rVV10": 2.42, "RPBE": 2.72, "PBEsol": 3.5}, {"member": "3 atoms", "r²SCAN+rVV10": 3.05, "RPBE": 3.05, "PBEsol": 3.56}, {"member": "4 atoms", "r²SCAN+rVV10": 3.54, "RPBE": 3.71, "PBEsol": 4.37}, {"member": "5 atoms", "r²SCAN+rVV10": 2.49, "RPBE": 2.8, "PBEsol": 3.25}, {"member": "6 atoms", "note": "Its own record lists doubts.", "r²SCAN+rVV10": 3.27, "RPBE": 3.01, "PBEsol": 3.63}], "agreement": {"margin": 0.05, "all methods": {"on_each_member's_sign": {"agree": 5, "disagree": 0}, "on_each_pair's_order": {"agree": 8, "disagree": 1, "too_close_to_tell": 1}}, "RPBE against r²SCAN+rVV10": {"on_each_member's_sign": {"agree": 5, "disagree": 0}, "on_each_pair's_order": {"agree": 9, "disagree": 0, "too_close_to_tell": 1}, "mean_difference": 0.104, "mean_absolute_difference_as_percent_of_the_mean_size": 7.0, "mean_absolute_difference_in_changes_between_members_as_percent_of_their_mean_size": 47.7}, "PBEsol against r²SCAN+rVV10": {"on_each_member's_sign": {"agree": 5, "disagree": 0}, "on_each_pair's_order": {"agree": 9, "disagree": 1}, "mean_difference": 0.708, "mean_absolute_difference_as_percent_of_the_mean_size": 24.0, "mean_absolute_difference_in_changes_between_members_as_percent_of_their_mean_size": 58.3}}}, {"quantity": "energy per atom over the bulk metal, in eV", "methods_and_checks": ["Slab DFT in our DFT code, on the lowest flat and heaped clusters that a search with learned potentials and DFT found. Each semilocal method relaxed those, and any hybrid's or VASP's values are single points. A positive binding is a gain. One that breaks or much stretches a bond of the slab counts as reacted, and is used only where no other was found, or where most clusters react. A cluster is heaped if an atom sits on top of others, or stands over 1.2 Å above one and clearly further from the slab, so an upright one counts. Any other is called flat, and can be tilted, puckered or even three-dimensional. Either may be a saddle. This method missed our own marks against measurements. In r²SCAN+rVV10, dimers' binding on metals had a median error of 47% (0.09 eV; always guessing the measured median gives 34%), too strong in 6 of 14, with the right sign in 10 of 11 changes over 0.1 eV. Lone atoms' binding, nearly all on metals, had a median error of 26% (0.53 eV; always guessing the measured median gives 15%), too strong in 21 of 26, with the right sign in 48 of 62 changes over 0.1 eV. Whether the flat cluster of six is the lower gave the observed wetting in 50 of 59 pairs, and wrongly said 'wets' in 9 and 'does not wet' in 0, while guessing that metals alone are wetted gets 50. No nitride, silica or passivated face was among these. The search can miss a form's lowest cluster, and the slab, its mesh or a sheet's cell can be too small. A search of twice the effort from another seed, on 25 random pairs whose surface mostly stays intact, ended over 0.1 eV lower for 8 of 129 structures and as much higher for 1 (by at most 1.2 eV, or 11% of that one's binding against free atoms). It found 6 forms that the first hadn't, and missed 3. With a denser mesh (and a metal one layer thicker) or a wider sheet, the binding per atom of 12 clusters of four against free atoms moved by at most 0.09 eV (2%). Heaped less flat moved by at most 0.11 eV (10% of its mean size), but for one case whose new search missed the lowest heap, by 2.0 eV."], "members": [{"member": "2 atoms", "r²SCAN+rVV10": 3.62, "RPBE": 3.4, "PBEsol": 3.71}, {"member": "3 atoms", "r²SCAN+rVV10": 3.01, "RPBE": 2.84, "PBEsol": 3.11}, {"member": "4 atoms", "r²SCAN+rVV10": 2.58, "RPBE": 2.39, "PBEsol": 2.6}, {"member": "5 atoms", "r²SCAN+rVV10": 2.53, "RPBE": 2.3, "PBEsol": 2.53}, {"member": "6 atoms", "note": "Its own record lists doubts.", "r²SCAN+rVV10": 2.37, "RPBE": 2.21, "PBEsol": 2.41}], "agreement": {"margin": 0.04, "all methods": {"on_each_member's_sign": {"agree": 5, "disagree": 0}, "on_each_pair's_order": {"agree": 10, "disagree": 0}}, "RPBE against r²SCAN+rVV10": {"on_each_member's_sign": {"agree": 5, "disagree": 0}, "on_each_pair's_order": {"agree": 10, "disagree": 0}, "mean_difference": -0.194, "mean_absolute_difference_as_percent_of_the_mean_size": 6.9, "mean_absolute_difference_in_changes_between_members_as_percent_of_their_mean_size": 6.4}, "PBEsol against r²SCAN+rVV10": {"on_each_member's_sign": {"agree": 5, "disagree": 0}, "on_each_pair's_order": {"agree": 10, "disagree": 0}, "mean_difference": 0.05, "mean_absolute_difference_as_percent_of_the_mean_size": 1.8, "mean_absolute_difference_in_changes_between_members_as_percent_of_their_mean_size": 9.1}}}, {"quantity": "heaped less flat, for the whole cluster (positive if flat is lower), in eV", "methods_and_checks": ["Slab DFT in our DFT code, on the lowest flat and heaped clusters that a search with learned potentials and DFT found. Each semilocal method relaxed those, and any hybrid's or VASP's values are single points. A positive binding is a gain. One that breaks or much stretches a bond of the slab counts as reacted, and is used only where no other was found, or where most clusters react. A cluster is heaped if an atom sits on top of others, or stands over 1.2 Å above one and clearly further from the slab, so an upright one counts. Any other is called flat, and can be tilted, puckered or even three-dimensional. Either may be a saddle. This method missed our own marks against measurements. In r²SCAN+rVV10, dimers' binding on metals had a median error of 47% (0.09 eV; always guessing the measured median gives 34%), too strong in 6 of 14, with the right sign in 10 of 11 changes over 0.1 eV. Lone atoms' binding, nearly all on metals, had a median error of 26% (0.53 eV; always guessing the measured median gives 15%), too strong in 21 of 26, with the right sign in 48 of 62 changes over 0.1 eV. Whether the flat cluster of six is the lower gave the observed wetting in 50 of 59 pairs, and wrongly said 'wets' in 9 and 'does not wet' in 0, while guessing that metals alone are wetted gets 50. No nitride, silica or passivated face was among these. The search can miss a form's lowest cluster, and the slab, its mesh or a sheet's cell can be too small. A search of twice the effort from another seed, on 25 random pairs whose surface mostly stays intact, ended over 0.1 eV lower for 8 of 129 structures and as much higher for 1 (by at most 1.2 eV, or 11% of that one's binding against free atoms). It found 6 forms that the first hadn't, and missed 3. With a denser mesh (and a metal one layer thicker) or a wider sheet, the binding per atom of 12 clusters of four against free atoms moved by at most 0.09 eV (2%). Heaped less flat moved by at most 0.11 eV (10% of its mean size), but for one case whose new search missed the lowest heap, by 2.0 eV."], "members": [{"member": "4 atoms", "r²SCAN+rVV10": 1.78, "RPBE": 1.31, "PBEsol": 1.67}, {"member": "5 atoms", "r²SCAN+rVV10": -0.58, "RPBE": -0.75, "PBEsol": -0.71}, {"member": "6 atoms", "note": "Its own record lists doubts.", "r²SCAN+rVV10": 0.12, "RPBE": -0.06, "PBEsol": 0.0}], "agreement": {"margin": 0.05, "all methods": {"on_each_member's_sign": {"agree": 2, "disagree": 1}, "on_each_pair's_order": {"agree": 3, "disagree": 0}}, "RPBE against r²SCAN+rVV10": {"on_each_member's_sign": {"agree": 2, "disagree": 1}, "on_each_pair's_order": {"agree": 3, "disagree": 0}, "mean_difference": -0.273, "mean_absolute_difference_as_percent_of_the_mean_size": 33.1, "mean_absolute_difference_in_changes_between_members_as_percent_of_their_mean_size": 12.7}, "PBEsol against r²SCAN+rVV10": {"on_each_member's_sign": {"agree": 2, "disagree": 0, "too_close_to_tell": 1}, "on_each_pair's_order": {"agree": 3, "disagree": 0}, "mean_difference": -0.12, "mean_absolute_difference_as_percent_of_the_mean_size": 14.5, "mean_absolute_difference_in_changes_between_members_as_percent_of_their_mean_size": 0.8}}}]}